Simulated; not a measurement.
{"property": "ideal tensile strength", "host": "W", "host_structure": "A15", "load": "tension along [1 1 1]", "series": ["Ideal strengths of A15 W", "The ideal strength of A15 crystals in tension along [1 1 1]"], "definition": "The crystal is stretched along [1 1 1], which is z, with its atoms and the other five stresses relaxed. The x axis is along [1 -1 0]. The ideal strength is the first peak of the true stress against the engineering strain, along a path that keeps the cell's periodicity and the symmetry that the load leaves. It is an upper bound for a crystal with no defects, and real ones usually fail far below it.", "method": "r²SCAN, PBEsol and RPBE each relaxed the crystal and followed its own path, in VASP 6.6.1 (a patched build), in a cell of 8 atoms with 686 k-points and Methfessel–Paxton smearing of 0.2 eV. All values are from plane waves to 600 eV and the PAW dataset W_sv_GW. Stresses were corrected for the basis's Pulay stress. An optimiser of ours relaxed whatever the load's symmetry leaves free, until what was left should change the stress by about 1% or 0.02 GPa, though a point, even the peak, can be some 6% high where the crystal is about to give way. The highest point was then nudged, within that symmetry, and relaxed again more tightly. A fall of under 2% or 0.12 GPa isn't counted as a peak. The peak is the highest calculated point, so its strain can be off by half a step, and its stress can be about 2% low. The runs had no spin, and at the highest stress a start from parallel moments found no lower state. r²SCAN's path was tested near its highest stress, and further back if it was unstable there. The test took the phonons by finite displacements (Phonopy), at the 4 wavevectors of a supercell of 32 atoms with 108 k-points, and long waves in every direction from the elastic constants under that stress. It misses instabilities at other wavevectors, and any that has healed by that strain. Wavevectors are in the conventional cell's reciprocal vectors. There is no spin–orbit coupling, zero-point motion or temperature.", "known_errors": "On the cases calculated so far, the main method missed its check against published measurements, most of them taken from abstracts or at second hand: the limit in tension should be at least the strength of the best whiskers, nanowires and sheets, and was 2.4 times that at the median of 31 axes. But it was over 10% below in 5, mostly fcc metals along [1 1 0], whose measurements are themselves doubtful. Over all, the order was right in 84% of the pairs whose measurements differ by over 30%. In a sample of cases, a finer k-mesh with less smearing moved most peaks by under 1%, but several metals' by up to 7%. Where a curve pauses, the mesh can also decide whether that pause counts as the first peak, and so change the value severalfold. Single points in a second code, our DFT code, on the same structures gave most peak stresses within 2%, and all over 1 GPa within 6%. A metal's first slope is less certain than its peak. ", "doubts": ["Some of these results are doubtful; see the notes after them."], "peak_stress_GPa": {"r2SCAN": 31.0, "PBEsol": 31.3, "RPBE": 28.5}, "agreement": "The methods span 2.8 GPa, or 9% of their mean size.", "strain_at_the_peak_percent": {"r2SCAN": 17.5, "PBEsol": 35.0, "RPBE": 35.0}, "how_the_path_ends": {"r2SCAN, PBEsol and RPBE": "The stress passes through a smooth peak."}, "earlier_instability": "In r²SCAN no tested phonon or long wave is clearly unstable at a strain of 15.0%, where the stress is 98% of its highest.", "peak_stress_over_modulus_under_this_load_r2SCAN": 0.106, "unstrained_crystal": {"space_group": "Pm-3n (223)", "conventional_cell_to_which_the_indices_refer": {"r2SCAN": {"a_ang": 5.051}, "PBEsol": {"a_ang": 5.032}, "RPBE": {"a_ang": 5.098}}, "modulus_under_this_load_from_the_elastic_constants_r2SCAN_GPa": 291, "the_same_from_a_parabola_through_the_path's_first_three_points_r2SCAN_GPa": 292, "structure_r2SCAN": {"cell_ang": [[3.571, 2.062, 2.916], [-3.571, 2.062, 2.916], [0.0, -4.124, 2.916]], "atoms_ang": ["W 0.000 0.000 0.000", "W 0.000 0.000 4.374", "W 0.893 -1.546 2.187", "W 2.679 -0.515 3.645", "W 0.893 1.546 2.187", "W -0.893 2.577 3.645", "W -1.786 0.000 2.187", "W -1.786 -2.062 3.645"]}}, "path_r2SCAN": {"columns": ["strain_percent", "stress_GPa", "energy_meV_per_atom", "volume_change_percent", "strain_along_x_percent", "strain_along_y_percent", "the_W–W_bond_that_stretches_most_ang"], "rows": ["0.0 | 0.0 | 0.0 | 0.0 | 0.0 | 0.0 | 2.823", "1.0 | 2.86 | 1.4 | 0.3 | -0.3 | -0.3 | 2.837", "2.5 | 6.92 | 8.7 | 0.8 | -0.8 | -0.8 | 2.859", "5.0 | 13.1 | 33.3 | 1.6 | -1.6 | -1.6 | 2.895", "7.5 | 18.6 | 71.6 | 2.5 | -2.4 | -2.4 | 2.932", "10.0 | 23.3 | 121.3 | 3.3 | -3.1 | -3.1 | 2.967", "12.5 | 27.4 | 180.8 | 4.2 | -3.8 | -3.8 | 3.002", "15.0 | 30.3 | 247.6 | 4.9 | -4.5 | -4.5 | 3.035", "17.5 | 31.0 | 317.7 | 5.4 | -5.3 | -5.3 | 3.066", "20.0 | 30.6 | 386.4 | 5.9 | -6.1 | -6.1 | 3.099", "22.5 | 30.3 | 453.0 | 6.4 | -6.8 | -6.8 | 3.134"]}, "tests_of_stability_r2SCAN": {"columns": ["strain_percent", "lowest_phonon", "stiffness_of_the_softest_long_wave_GPa"], "rows": ["15.0 | 1.68 THz at q = (0, 0.5, 0.5) | 48.4"]}, "path_PBEsol_strain_percent_and_stress_GPa": "0.0 0.01; 1.0 2.73; 2.5 6.69; 5.0 12.8; 7.5 18.3; 10.0 22.9; 12.5 26.7; 15.0 28.9; 17.5 29.1; 20.0 29.2; 22.5 29.0; 25.0 29.5; 27.5 30.0; 30.0 30.6; 32.5 31.1; 35.0 31.3; 37.5 31.2; 40.0 30.8; 42.5 30.3", "path_RPBE_strain_percent_and_stress_GPa": "0.0 0.02; 1.0 2.58; 2.5 6.29; 5.0 12.0; 7.5 17.0; 10.0 21.2; 12.5 24.8; 15.0 27.0; 17.5 27.3; 20.0 27.1; 22.5 26.9; 25.0 27.1; 27.5 27.4; 30.0 27.9; 32.5 28.3; 35.0 28.5; 37.5 28.4; 40.0 28.0; 42.5 27.5", "at_the_highest_stress_r2SCAN": {"space_group": "R-3c (167)", "stresses_xx_yy_zz_yz_xz_xy_GPa_tension_positive": [0.0, 0.0, 31.0, 0.0, 0.0, 0.0], "bonds_in_the_cell_with_their_lengths_unstrained_and_here_ang": ["12 W–W: 2.82 to 3.07", "6 W–W: 2.53 to 2.60", "12 W–W: 2.82 to 2.73"], "new_neighbours_ang": ["6 W–W: 2.90"], "structure": {"cell_ang": [[3.383, 1.953, 3.426], [-3.383, 1.953, 3.426], [0.0, -3.907, 3.426]], "atoms_ang": ["W 0.000 0.000 0.000", "W 0.000 0.000 5.140", "W 0.836 -1.449 2.570", "W 2.547 -0.505 4.283", "W 0.836 1.449 2.570", "W -0.836 2.458 4.283", "W -1.673 0.000 2.570", "W -1.711 -1.953 4.283"]}}, "notes_on_the_results": {"doubts": ["In PBEsol the structure changes abruptly, or the stress dips, just past 20.0% strain and 29.2 GPa, so its highest stress may be another form's.", "The functionals peak at very different strains, so they may not fail in the same way."]}, "run_times": ["r²SCAN relaxation of the crystal, in VASP (8 atoms): 375 s on 32 vCPUs (AMD EPYC).", "r²SCAN relaxations along the path, in VASP (8 atoms): 1,152 s on 32 vCPUs (AMD EPYC).", "r²SCAN single point at the peak, and a trial of moments, in VASP (8 atoms): 211 s on 32 vCPUs (Intel Xeon).", "r²SCAN phonons and stiffness of the unstrained crystal, in VASP (32 atoms): 2,871 s on 32 vCPUs (AMD EPYC).", "r²SCAN phonons and stiffness of the strained crystal, in VASP (32 atoms): 7,240 s on 32 vCPUs (AMD EPYC).", "PBEsol relaxation of the crystal, in VASP (8 atoms): 59 s on 32 vCPUs (AMD EPYC).", "PBEsol relaxations along the path, in VASP (8 atoms): 1,221 s on 32 vCPUs (Intel Xeon).", "RPBE relaxation of the crystal, in VASP (8 atoms): 53 s on 32 vCPUs (AMD EPYC).", "RPBE relaxations along the path, in VASP (8 atoms): 1,080 s on 32 vCPUs (AMD EPYC)."]}